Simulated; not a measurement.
{"formula": "Na2HAsO4", "space_group": "P2_1", "property": "effective masses", "method": {"name": "r²SCAN without spin–orbit coupling or phonons, as the bare bands' conductivity masses, averaged over each edge's carriers at 300 K", "program": "The DFT code and BoltzTraP2 26.3.1", "known_error": "We have no test on bands as narrow as its holes', whose masses depend strongly on the functional, and whose real carriers often hop as small polarons, while in our tests the electrons' masses of 12 semiconductors were 8% off HSE06's."}, "notes": ["A carrier's mass is the harmonic mean over directions.", "The distance to the next band is the least at one k-point, among the states within 0.1 eV of the edge.", "A density-of-states mass gives the effective density of states at 300 K, and can lie under the conductivity mass where a band isn't parabolic.", "Coordinates of k are in the reciprocal axes of the conventional cell.", "The remaining notes are on the crystal's structure and ground state.", "The gap in r²SCAN is typically 20 to 30% too narrow, by our tests."], "structure": {"cell": {"a": 5.565, "b": 6.975, "c": 5.636, "beta": 115.21}, "sites": [["Na", "2a", 0.0028, 0, 0.4918], ["Na", "2a", 0.384, 0.2512, 0.2894], ["H", "2a", 0.0382, 0.5191, 0.0374], ["As", "2a", 0.3437, 0.7633, 0.1156], ["O", "2a", 0.2048, 0.9517, 0.1987], ["O", "2a", 0.2072, 0.5588, 0.1987], ["O", "2a", 0.2487, 0.7534, 0.792], ["O", "2a", 0.3324, 0.2511, 0.6916]], "relaxed_in": "r²SCAN", "starting_structure": "a guess, made by putting other elements into another crystal's structure, and relaxing or resizing it with learned potentials"}, "values": {"electron_mass_mₑ": 0.5, "electron_masses_by_direction_mₑ": {"at 3° from [101]": 0.46, "along b": 0.51, "at 3° from [10−1]": 0.52}, "electron_density_of_states_mass_mₑ": 0.49, "effective_density_of_conduction_states_at_300_K_per_cm3": 8.6e+18, "conduction_bottom_at": "Γ", "distance_to_the_next_conduction_band_eV": 2.21, "hole_mass_mₑ": 8.1, "hole_masses_by_direction_mₑ": {"along b": 4.3, "at 2° from a": 9.6, "at 2° from the normal to the ab plane": 29}, "hole_density_of_states_mass_mₑ": 7.2, "effective_density_of_valence_states_at_300_K_per_cm3": 4.9e+20, "valence_top_at": "zone-boundary point k = (0.5, 0, 0)", "distance_to_the_next_valence_band_eV": 0.02}, "ground_state": {"method": "r²SCAN", "program": "dft", "energy_above_hull_meV_per_atom": 0, "magnetic_order": "none"}, "run_times": {"this_property": ["r²SCAN single point with band energies, 5 runs (16 atoms, 48 k-points): from 7 s (bands at 300 k-points) to 17 s (bands at 137 k-points) on 16 vCPUs, summing to 62 s.", "BoltzTraP2, band interpolation and Boltzmann transport (16 atoms, 7 bands, 484 irreducible k-points): 6 s on 4 vCPUs (Intel Xeon).", "Together these used 17 vCPU-minutes."]}}